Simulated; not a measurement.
{"property": "migration barrier, by several methods", "host": "InP", "host_structure": "zinc-blende", "defect": "interstitial Mn", "charge": 2, "unpaired_electrons": 5, "definition": "The highest point of the lowest path that was found on which the guest can travel without end in at least one direction, counted from the defect's lowest form (a form is a relaxed local minimum), at a fixed charge and spin. As for diffusion in equilibrium, the path needn't pass through that form, though a guest that starts there has to get out of it first. The guest may take a host atom's site while that atom stays beside it (within 3.3 Å for the lowest form, unless the path has a lower one, and about 4.7 Å on the way, or 0.3 Å more in the larger cell). It leaves out the energy to form the defect, and any trapping at others. That path is r²SCAN's, for travel in all three dimensions. A rough first look in r²SCAN tried the charges +3, +2, +1 and 0, and set aside +3 and 0, for which it had no lowest form that held its carriers. This one was taken as the lowest of the rest over part of the gap. It needn't be the stable one at a given Fermi level.", "in_every_method": "The structures are r²SCAN's, in fixed supercells on the host's r²SCAN lattice, and the other methods' values are at those. A method shares the doubts of those that it builds on. There is no zero-point, thermal or spin–orbit term, and the two functionals have no added dispersion term. The number of unpaired electrons is held. A charged cell has a uniform background, and no correction, which would nearly cancel in a barrier.", "check_against_measurements": "The measured barriers were of guests and vacancies, mostly in silicon, all under 2.1 eV, and none of a halogen. RPA+ and CCSD(T) came no nearer than r²SCAN. The search can miss a lower form or path, which no later method would mend, and a measured barrier can include trapping or be along a harder direction.", "methods": [{"method": "r²SCAN", "program": "dft", "how": "Plane-wave PAW DFT, on the host's r²SCAN lattice, with the supercell fixed and all atoms free. Forms were relaxed from many starts and joined by climbing-image elastic bands, in r²SCAN at 420 eV, in 64 sites with 2×2×2 k-points. The search then went on from its low forms and hops in 216 sites with one mean-value k-point. In all it took 43 relaxations and 11 bands in r²SCAN. r²SCAN's barrier is from single points on the deciding structures, at 520 eV with 2×2×2 k-points. Those runs were made earlier, and aren't among the times below.", "known_error": "It missed 20 measured barriers in covalent semiconductors by 0.11 eV on average (at worst 0.75 too low).", "barrier_eV": 1.0}, {"method": "HSE06", "program": "dft", "how": "r²SCAN's value, plus the change from r²SCAN to HSE06 in self-consistent single points, in 64 sites at 520 eV with 2×2×2 k-points.", "known_error": "It missed 20 measured barriers in covalent semiconductors by 0.14 eV on average (at worst 0.76 too low).", "barrier_eV": 0.93}, {"method": "RPA+ on r²SCAN's orbitals", "program": "dft", "how": "r²SCAN's value, plus the change from r²SCAN to exact exchange with random-phase correlation and a local short-range correction, evaluated once on r²SCAN's orbitals. That is for the whole cell of 64 sites at 500 eV, without the cores' correlation, at the one k-point (½, ½, 0).", "known_error": "It missed 19 measured barriers in covalent semiconductors by 0.11 eV on average (at worst 0.78 too low). Another k-point moved its change by up to 0.24 eV in a test with a small gap, and by 0.03 or less in four others.", "barrier_eV": 0.88, "each_run_with_its_scf": ["28.9 minutes on 32 vCPUs, with 26 GiB", "29.1 minutes on 32 vCPUs, with 26 GiB"]}, {"method": "RPA+ on HSE06's orbitals", "program": "dft", "how": "HSE06's value, plus the change from HSE06 to exact exchange with random-phase correlation and a local short-range correction, evaluated once on HSE06's orbitals. That is for the whole cell of 64 sites at 500 eV, without the cores' correlation, at the one k-point (½, ½, 0).", "known_error": "It missed 20 measured barriers in covalent semiconductors by 0.11 eV on average (at worst 0.77 too low). Other k-points moved its change by up to 0.05 eV in five hops in Si and Ge.", "barrier_eV": 0.86, "each_run_with_its_scf": ["41.4 minutes on 32 vCPUs, with 39 GiB", "39.1 minutes on 32 vCPUs, with 39 GiB"]}, {"method": "CCSD(T) embedded in RPA+", "program": "dft", "how": "The value in RPA+ on HSE06's orbitals, plus the change when coupled cluster with singles, doubles and perturbative triples replaces it for a region around the defect, in the same cell and at the same k-point. It keeps about 8 to 11 virtual natural orbitals for each occupied one, with an MP2 correction for more. The rest of the crystal stays in RPA+.", "known_error": "It missed 20 measured barriers in covalent semiconductors by 0.11 eV on average (at worst 0.73 too low). A larger region or more virtual orbitals moved it by up to 0.03 eV in five simple closed-shell hops.", "why_null": "It wasn't run, since a region of whole shells, with all the nearest neighbours of the atoms that change, would have over about 33 occupied orbitals, the limit that was set for these machines' memory.", "barrier_eV": null}], "structures": {"about": "r²SCAN's places in the smaller cell, in Å, of the atoms near the change, at the minimum and then at the saddle, where like atoms are paired by nearness. The saddle needn't lie beside the minimum, so the arrows needn't show a single hop, and an atom's periodic image may be nearer to the guest than the place that is shown.", "unit_cell_ang": [[5.907, 0.0, 0.0], [0.0, 5.907, 0.0], [0.0, 0.0, 5.907]], "supercell_ang": [[0.0, 0.0, 11.814], [11.814, 0.0, 0.0], [0.0, 11.814, 0.0]], "atoms": ["Mn 0.00 0.00 0.00 → -1.44 -1.41 -1.44", "P -1.44 -1.45 1.45 → -1.48 -1.46 1.39", "P -1.45 1.45 -1.45 → -1.48 1.39 -1.49", "P 1.45 1.45 1.45 → 1.48 1.48 1.48", "P 1.45 -1.44 -1.45 → 1.39 -1.46 -1.48", "In -3.09 0.00 0.00 → -3.13 0.15 0.15", "In 0.00 0.00 -3.09 → 0.15 0.15 -3.14", "In 0.01 -3.09 0.00 → 0.16 -3.10 0.15", "In -2.96 -2.96 -2.96 → -3.06 -3.10 -3.07", "P -4.45 -1.50 -1.50 → -4.36 -1.48 -1.47", "P -1.49 -1.50 -4.46 → -1.47 -1.48 -4.36", "P -1.49 -4.45 -1.50 → -1.46 -4.37 -1.46", "In 0.00 0.00 3.09 → 0.01 0.01 2.93", "In 3.09 0.00 0.00 → 2.94 0.01 0.00", "In 0.00 3.09 0.00 → 0.00 2.92 0.00"]}, "run_times": ["r²SCAN single point, in the DFT code, 2 runs (65 atoms): 48 to 49 s each on 16 vCPUs (AMD EPYC).", "HSE06 single point, in the DFT code, 2 runs (65 atoms): 354 to 355 s each on 16 vCPUs (AMD EPYC).", "RPA+ single point on r²SCAN's orbitals, in the DFT code, 2 runs (65 atoms): 1,737 to 1,744 s each on 32 vCPUs (AMD EPYC).", "RPA+ single point on HSE06's orbitals, in the DFT code, 2 runs (65 atoms): 2,347 to 2,484 s each on 32 vCPUs (AMD EPYC)."]}